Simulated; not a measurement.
{"formula": "Ba2Y2Ge4O13", "space_group": "C2/c", "property": "band gap", "method": {"name": "HSE06, without phonons or spin–orbit coupling, but for the values that name the coupling", "program": "dft", "known_error": "In our tests on crystals other than halides to which it gave 4 to 6 eV, HSE06 missed 14 measured band gaps by 0.4 eV on average, nearly always too narrow, and 28 edges of absorption by as much, either way."}, "structure": {"cell": {"a": 12.972, "b": 5.357, "c": 17.991, "beta": 105.04}, "sites": [["Ba", "8f", 0.1566, 0.0043, 0.3327], ["Y", "8f", 0.1127, 0.0099, 0.0858], ["Ge", "8f", 0.0656, 0.4572, 0.6822], ["Ge", "8f", 0.1226, 0.4688, 0.4638], ["O", "4e", 0, 0.6643, 0.25], ["O", "8f", 0.0203, 0.3313, 0.9045], ["O", "8f", 0.0673, 0.1696, 0.4677], ["O", "8f", 0.0749, 0.2236, 0.1876], ["O", "8f", 0.1623, 0.3902, 0.0531], ["O", "8f", 0.1738, 0.2607, 0.6932], ["O", "8f", 0.213, 0.4435, 0.4075]], "relaxed_in": "r²SCAN", "starting_structure": "a guess, made by putting other elements into another crystal's structure, and relaxing or resizing it with learned potentials"}, "values": {"band_gap_eV": 5.5, "gap_type": "direct", "valence_top_at": "Γ", "conduction_bottom_at": "Γ", "least_direct_gap_eV": 5.5, "band_gap_with_spin_orbit_eV": 5.5}, "ground_state": {"method": "r²SCAN", "program": "dft", "energy_above_hull_meV_per_atom": 0, "band_gap_eV": 4.39, "magnetic_order": "none"}, "notes_on_the_results": {"notes": ["Spin–orbit coupling doesn't change the gap in r²SCAN on this structure, and so is taken not to change HSE06's."]}, "run_times": {"this_property": ["HSE06 single point with band energies (42 atoms, 12 k-points, bands at 3 k-points): 44 s on 16 vCPUs (AMD EPYC).", "r²SCAN+SOC single point with band energies (42 atoms, 15 k-points, with a search for the band edges over many further k-points): 49 s on 16 vCPUs (AMD EPYC).", "Together these used 25 vCPU-minutes.", "Of these, the runs added for a study of the band edges with spin–orbit coupling (methods run: r²SCAN+SOC) used 13 vCPU-minutes.", "A calculation may also rest on runs that weren't added for it."]}}